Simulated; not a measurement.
{"title": "O dissolved in Ag, between its sites and at its vacancies", "series": ["Light impurities in Ag, at vacancies", "Light impurities in Ag, between the sites", "O in elemental metals, at vacancies", "O in elemental metals, between the sites"], "method": "Plane-wave PAW DFT in VASP 6.6.1, in a neutral periodic cell of the ideal crystal, of fixed size, with no spin–orbit coupling. The supercells have no spin, though PBEsol tested the guest's main structures for a moment. The learned potentials PET-MAD-S 1.6 and PET-OMat-S 1.0 proposed structures and shaped the optimiser's steps, and give none of the values. r²SCAN relaxed them with quicker settings: a coarse 2×2×2 k-mesh, a smearing of 0.2 eV, a cutoff of 400 eV, and softer PAW datasets, some with fewer semicore shells. Those also gave the guest's force constants, by central differences with the host held still. Its final energies are single points at 500 eV, with the recommended or harder datasets, on a 5×5×5 mesh in the coarse mesh's density (Harris's energy), extrapolated from a smearing of 0.1 eV to none. For those each structure was given any symmetry that it had within 0.1 Å, and stretched to those datasets' lattice, which was relaxed at 800 eV. r²SCAN+rVV10, PBEsol and RPBE gave single points at those structures on the coarse mesh, stretched to each one's own lattice (for r²SCAN+rVV10 only to first order, by the pressure), and take r²SCAN's correction for the mesh and its force constants. Each relaxed its own gases and elements.", "search": "Each potential relaxed the guest from starts all over the crystal and within 2.8 Å of each vacancy, and shook the lowest forms. r²SCAN screened the unlike low ones by single points, and relaxed the likeliest. A lower form can be missed, and the guest meets no other defect or guest. Twenty random cases were searched again, harder and from another seed but with the same potentials. They gave no lower interstitial, and one trap that was 0.04 eV lower. ", "definitions": "A solution energy is that of putting one guest atom in the crystal, in the lowest form found, and is positive where that costs energy. It's static unless it has the zero-point energies, of the guest and the gas alone. At a vacancy the guest may take the empty site or lie beside it, and the removed atom joins the host. A binding energy is that gained when an interstitial guest meets a vacancy that is already there. A solubility is the guests per host atom in equilibrium with 1 bar of each named gas, for an ideal gas and guests that don't meet. Above about −2 it only says how far the guest's activity must fall for the solution to be dilute, and any compound that the guest forms with the host would cap it. Values at a temperature count the guest's own harmonic vibrations and its equivalent places, but not the host's vibrations, expansion, melting or changes of phase, which can be worth a decade or two. A relaxation volume is the defect's swelling of the crystal at a fixed shape: the rise in the cell's pressure times its volume, over the bulk modulus for an even scaling of the perfect crystal. A free crystal's can differ much where the crystal is anisotropic or its atoms shift under pressure, and a small one even in sign. The strain energy is roughly what the even swelling would release, and hasn't been taken off.", "known_errors": "The main method was set against measurements of B, C, N or O in metals, few of which are the metals of chips: 4 heats of solution were off by 35% on average (0.32 eV, at worst 0.76, and 1 too high), and their changes between hosts by 29%, with the right sign in 3 of the 3 large ones; 3 heats of solution under −2 eV were off by 3% on average (0.18 eV, at worst 0.25, and 2 too high), and their changes between hosts by 15%, with the right sign in 2 of the 2 large ones; 3 solubilities were off by 1.6 decades on average (at worst 1.6, and 1 too high). That missed our marks for the heats of solution. Any other quantity here is unchecked. In tests, a still finer mesh moved solution and binding energies by up to 0.07 eV (6%) in eight cases, harder datasets at 600 eV by up to 0.04 eV (1%) in six, and a self-consistent density moved five solution energies by up to 0.03 eV (1%). Seventeen metals' vacancies were within 3% of a second program's. The fine mesh's own correction can be 0.6 eV (20 to 60%), so the other methods, which borrow it, aren't wholly independent. The cell's size wasn't tested. Relaxation volumes come from the coarse mesh, and were up to 12% off for five interstitials, and probably about 20% for copper's vacancy, though one doubtful test gave 50%.", "host": {"name": "Ag", "structure": "face-centred cubic", "space_group": "Fm-3m (225)", "r²SCAN lattice constants, Å": [4.106, 4.106, 4.106], "r²SCAN bulk modulus, under a uniform stretch with no relaxation, GPa": 104, "supercell": "108 sites, about 12 Å or more from their images"}, "forms": {"as an interstitial": {"solution energy, eV": {"from O₂ gas": {"static": {"r²SCAN": 0.08, "r²SCAN+rVV10": 0.01, "PBEsol": 0.28, "RPBE": 0.5}, "with zero-point energies": {"r²SCAN": 0.09, "r²SCAN+rVV10": 0.02, "PBEsol": 0.29, "RPBE": 0.51}}, "from H₂O, leaving H₂": {"static": {"r²SCAN": 2.57, "r²SCAN+rVV10": 2.49, "PBEsol": 2.91, "RPBE": 2.86}, "with zero-point energies": {"r²SCAN": 2.32, "r²SCAN+rVV10": 2.25, "PBEsol": 2.67, "RPBE": 2.63}}}, "agreement": "r²SCAN, r²SCAN+rVV10, PBEsol and RPBE put the static solution energy from O₂ gas from 0.01 to 0.50 eV, a spread of 612% of r²SCAN's value.", "log₁₀ of the solubility in this form": {"under O₂": {"100 °C": {"r²SCAN": -5.6, "r²SCAN+rVV10": -4.6, "PBEsol": -8.2, "RPBE": -11.2}, "400 °C": {"r²SCAN": -5.0, "r²SCAN+rVV10": -4.5, "PBEsol": -6.5, "RPBE": -8.1}, "800 °C": {"r²SCAN": -4.7, "r²SCAN+rVV10": -4.3, "PBEsol": -5.6, "RPBE": -6.7}}, "under H₂O and H₂": {"100 °C": {"r²SCAN": -33.8, "r²SCAN+rVV10": -32.8, "PBEsol": -38.6, "RPBE": -38.0}, "400 °C": {"r²SCAN": -19.5, "r²SCAN+rVV10": -19.0, "PBEsol": -22.2, "RPBE": -21.8}, "800 °C": {"r²SCAN": -12.7, "r²SCAN+rVV10": -12.4, "PBEsol": -14.4, "RPBE": -14.2}}}, "r²SCAN's lowest form": {"form": "The guest lies 2.05 Å from the nearest site, which is one of Ag.", "guest's nearest atoms' distances, Å": {"Ag": [2.25, 2.25, 2.25, 2.25, 2.25, 2.25]}, "guest's Bader charge, e": -1.03, "guest's Bader volume, Å³": 9.7, "quanta of the guest's vibrations, meV": [41, 41, 41], "relaxation volume, Å³": 10.2, "strain energy of the fixed cell, eV": 0.02, "atoms around the guest (x y z from it, Å)": "Ag 0.00 0.00 -2.25; Ag 0.00 0.00 2.25; Ag -2.25 0.00 0.00; Ag 2.25 0.00 0.00; Ag 0.00 -2.25 0.00; Ag 0.00 2.25 0.00; Ag -2.06 -2.06 -2.06; Ag -2.06 2.06 -2.06"}}, "at a vacancy": {"lone vacancy's formation energy, eV": {"r²SCAN": 0.8, "r²SCAN+rVV10": 0.94, "PBEsol": 0.94, "RPBE": 0.59}, "solution energy, with the making of the vacancy, eV": {"from O₂ gas": {"static": {"r²SCAN": 0.47, "r²SCAN+rVV10": 0.43, "PBEsol": 0.56, "RPBE": 0.79}, "with zero-point energies": {"r²SCAN": 0.46, "r²SCAN+rVV10": 0.42, "PBEsol": 0.55, "RPBE": 0.78}}, "from H₂O, leaving H₂": {"static": {"r²SCAN": 2.96, "r²SCAN+rVV10": 2.92, "PBEsol": 3.2, "RPBE": 3.15}, "with zero-point energies": {"r²SCAN": 2.69, "r²SCAN+rVV10": 2.66, "PBEsol": 2.94, "RPBE": 2.9}}}, "binding energy, eV": {"static": {"r²SCAN": 0.41, "r²SCAN+rVV10": 0.51, "PBEsol": 0.66, "RPBE": 0.3}, "with zero-point energies": {"r²SCAN": 0.43, "r²SCAN+rVV10": 0.54, "PBEsol": 0.68, "RPBE": 0.32}}, "agreement": "r²SCAN, r²SCAN+rVV10, PBEsol and RPBE put the static binding energy from 0.30 to 0.66 eV, a spread of 88% of r²SCAN's value.", "log₁₀ of the vacancies per host atom that would trap half of the guests": {"100 °C": {"r²SCAN": -6.9, "r²SCAN+rVV10": -8.4, "PBEsol": -10.3, "RPBE": -5.5}, "400 °C": {"r²SCAN": -4.4, "r²SCAN+rVV10": -5.2, "PBEsol": -6.3, "RPBE": -3.6}, "800 °C": {"r²SCAN": -3.3, "r²SCAN+rVV10": -3.8, "PBEsol": -4.5, "RPBE": -2.8}}, "log₁₀ of the solubility in this form, with vacancies in equilibrium": {"under O₂": {"100 °C": {"r²SCAN": -9.4, "r²SCAN+rVV10": -8.9, "PBEsol": -10.6, "RPBE": -13.7}, "400 °C": {"r²SCAN": -6.6, "r²SCAN+rVV10": -6.3, "PBEsol": -7.2, "RPBE": -8.9}, "800 °C": {"r²SCAN": -5.1, "r²SCAN+rVV10": -5.0, "PBEsol": -5.6, "RPBE": -6.6}}, "under H₂O and H₂": {"100 °C": {"r²SCAN": -37.7, "r²SCAN+rVV10": -37.2, "PBEsol": -41.0, "RPBE": -40.5}, "400 °C": {"r²SCAN": -21.1, "r²SCAN+rVV10": -20.8, "PBEsol": -22.9, "RPBE": -22.6}, "800 °C": {"r²SCAN": -13.2, "r²SCAN+rVV10": -13.0, "PBEsol": -14.3, "RPBE": -14.2}}}, "in r²SCAN": {"form": "The guest lies 1.05 Å from the nearest site, which is one of Ag. Site with no atom of its own within 0.7 Å: Ag (1.0 Å from the guest).", "guest's nearest atoms' distances, Å": {"Ag": [2.31, 2.31, 2.31, 2.31]}, "guest's Bader charge, e": -0.96, "guest's Bader volume, Å³": 12.9, "quanta of the guest's vibrations, meV": [23, 28, 28], "relaxation volume, Å³": -5.5, "strain energy of the fixed cell, eV": 0.01, "atoms around the guest (x y z from it, Å)": "Ag 0.00 -2.08 1.00; Ag 0.00 2.08 1.00; Ag -2.08 0.00 1.00; Ag 2.08 0.00 1.00; Ag -2.03 -2.03 -1.06; Ag -2.03 2.03 -1.06; Ag 2.03 -2.03 -1.06; Ag 2.03 2.03 -1.06; Ag 0.00 0.00 3.10"}}}, "run_times": ["a perfect crystal, relaxed in r²SCAN in VASP, 3 runs (1 atoms): 24 to 101 s each on 32 vCPUs (AMD EPYC).", "a perfect crystal, relaxed in PBEsol in VASP, 2 runs (1 atoms): 40 to 52 s each on 32 vCPUs (AMD EPYC).", "a perfect crystal, relaxed in RPBE in VASP, 2 runs (1 atoms): 54 s each on 32 vCPUs (AMD EPYC).", "a perfect crystal, relaxed in r²SCAN+rVV10 in VASP, 2 runs (1 atoms): 99 to 155 s each on 32 vCPUs (AMD EPYC, Intel Xeon).", "a reference gas, relaxed in r²SCAN in VASP, with its vibrations, 3 runs (2 to 3 atoms): 197 to 478 s each on 16 vCPUs (AMD EPYC).", "a reference gas, relaxed in PBEsol in VASP, with its vibrations, 3 runs (2 to 3 atoms): 195 to 297 s each on 16 vCPUs (AMD EPYC, Intel Xeon).", "a reference gas, relaxed in RPBE in VASP, with its vibrations, 3 runs (2 to 3 atoms): 90 to 297 s each on 16 vCPUs (AMD EPYC, Intel Xeon).", "a reference gas, relaxed in r²SCAN+rVV10 in VASP, with its vibrations, 3 runs (2 to 3 atoms): 550 to 1,077 s each on 16 vCPUs (AMD EPYC).", "single points in r²SCAN and r²SCAN+rVV10 in VASP, with Bader charges by critic2, and r²SCAN's levels on the fine mesh, 5 runs (107 to 109 atoms): 1,490 to 2,572 s each on 32 vCPUs (AMD EPYC, Intel Xeon).", "a PBEsol single point in VASP, on the coarse mesh, 5 runs (107 to 109 atoms): 425 to 1,118 s each on 16 vCPUs (AMD EPYC, Intel Xeon).", "a RPBE single point in VASP, on the coarse mesh, 5 runs (107 to 109 atoms): 775 to 1,468 s each on 16 vCPUs (AMD EPYC).", "a search for forms and paths with the learned potential PET-MAD-S 1.6, which only proposes structures (109 atoms): 677 s on 8 vCPUs (AMD EPYC).", "a search for forms and paths with the learned potential PET-OMat-S 1.0, which only proposes structures (109 atoms): 357 s on 8 vCPUs (AMD EPYC).", "the choice of the next runs, with any further paths from the learned potential PET-MAD-S 1.6, 3 runs: 2 to 3 s each on 4 vCPUs (AMD EPYC, Intel Xeon).", "a r²SCAN single point in VASP, to screen a proposed structure, 6 runs (108 to 109 atoms): 725 to 1,508 s each on 16 vCPUs (AMD EPYC, Intel Xeon).", "a r²SCAN relaxation in VASP, with the guest's force constants, 3 runs (108 to 109 atoms): 1,955 to 5,061 s each on 32 vCPUs (AMD EPYC, Intel Xeon).", "a r²SCAN search for a saddle in VASP, with the guest's force constants and a descent to its ends (109 atoms): 7,553 s on 32 vCPUs (AMD EPYC).", "PBEsol single points in VASP, with and without spin, 3 runs (108 to 109 atoms): 1,597 to 1,742 s each on 16 vCPUs (AMD EPYC).", "a search for single sites' forms with the learned potential PET-MAD-S 1.6, which only proposes structures (107 atoms): 158 s on 4 vCPUs (AMD EPYC).", "a search for single sites' forms with the learned potential PET-OMat-S 1.0, which only proposes structures (107 atoms): 83 s on 4 vCPUs (AMD EPYC).", "a r²SCAN relaxation in VASP (107 atoms): 1,580 s on 32 vCPUs (Intel Xeon).", "a search for the guest's forms at a vacancy with the learned potential PET-MAD-S 1.6, which only proposes structures (108 atoms): 365 s on 8 vCPUs (AMD EPYC).", "a search for the guest's forms at a vacancy with the learned potential PET-OMat-S 1.0, which only proposes structures (108 atoms): 111 s on 8 vCPUs (Intel Xeon)."]}